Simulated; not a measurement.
{"series": "Guests on sites of In at the intrinsic stacking fault on (1 1 1) in zinc-blende InSb", "what_changes": "the guest", "about": "These values are gathered from the members' own records, and the series may have further members that aren't given here. A pair of members is compared in the methods that have both. The methods disagree on it if two put it in opposite orders, each by more than any stated margin, and it's otherwise too close to tell if one is within that margin. Signs are counted likewise. A percentage is null where the mean size is within the margin. Agreement between methods doesn't show that they're right.", "quantities": [{"quantity": "the segregation energy on the site nearest the fault's middle, in eV", "methods_and_checks": [{"for": ["Be on a site of In, at a charge of −1", "Mg on a site of In, at a charge of −1", "Ca on a site of In, at a charge of −1", "Zn on a site of In, at a charge of −1", "Cd on a site of In, at a charge of −1"], "about": "Each energy is against a site far from the fault, and is negative where the fault binds the guest. The fault is polar: in r²SCAN an electron's potential energy steps by +0.004 eV across it, as the height rises towards the cation face. So a negative guest lies 0.004 eV higher anywhere above the fault, until free carriers screen the step. Its energies are shifted to count from the crystal on the other side, with the repeated cell's own field taken out. Every method takes r²SCAN's step, so they agree more than they otherwise would. r²SCAN relaxed a member in VASP 6.6.1, with plane waves and PAW, and any other functional is a single point on that structure, scaled to its own volume but for HSE06, which had one k-point and adds r²SCAN's change from that to its mesh. No segregation energy has been checked against a measurement. Any checks and tests that are quoted were made in another program, our DFT code, on like cells. On 33 cases in semiconductors, the two programs' segregation energies differed on average by 0.005 eV (2%) in r²SCAN and 0.004 (2%) in HSE06, and at most by 0.04 of 1.5 eV."}, {"for": ["B on a site of In, neutral", "Al on a site of In, neutral", "Sc on a site of In, neutral", "Ga on a site of In, neutral", "As on a site of In, neutral", "Y on a site of In, neutral", "Sb on a site of In, neutral", "Tl on a site of In, neutral"], "about": "Each energy is against a site far from the fault, and is negative where the fault binds the guest. r²SCAN relaxed a member in VASP 6.6.1, with plane waves and PAW, and any other functional is a single point on that structure, scaled to its own volume but for HSE06, which had one k-point and adds r²SCAN's change from that to its mesh. No segregation energy has been checked against a measurement. Any checks and tests that are quoted were made in another program, our DFT code, on like cells. On 33 cases in semiconductors, the two programs' segregation energies differed on average by 0.005 eV (2%) in r²SCAN and 0.004 (2%) in HSE06, and at most by 0.04 of 1.5 eV."}, {"for": ["C on a site of In, at a charge of +1", "Si on a site of In, at a charge of +1", "Ti on a site of In, at a charge of +1", "Ge on a site of In, at a charge of +1", "Zr on a site of In, at a charge of +1", "Sn on a site of In, at a charge of +1"], "about": "Each energy is against a site far from the fault, and is negative where the fault binds the guest. The fault is polar: in r²SCAN an electron's potential energy steps by +0.004 eV across it, as the height rises towards the cation face. So a positive guest lies 0.004 eV higher anywhere below the fault, until free carriers screen the step. Its energies are shifted to count from the crystal on the other side, with the repeated cell's own field taken out. Every method takes r²SCAN's step, so they agree more than they otherwise would. r²SCAN relaxed a member in VASP 6.6.1, with plane waves and PAW, and any other functional is a single point on that structure, scaled to its own volume but for HSE06, which had one k-point and adds r²SCAN's change from that to its mesh. No segregation energy has been checked against a measurement. Any checks and tests that are quoted were made in another program, our DFT code, on like cells. On 33 cases in semiconductors, the two programs' segregation energies differed on average by 0.005 eV (2%) in r²SCAN and 0.004 (2%) in HSE06, and at most by 0.04 of 1.5 eV."}], "members": [{"member": "Be on a site of In, at a charge of −1", "r2SCAN": 0.058, "HSE06": 0.051, "PBEsol": 0.053}, {"member": "B on a site of In, neutral", "note": "The two farthest sites differ by 0.024 eV, or 38% of the largest energy near the fault, so the reference is that uncertain.", "r2SCAN": 0.041, "HSE06": 0.035, "PBEsol": 0.031}, {"member": "C on a site of In, at a charge of +1", "note": "The two farthest sites differ by 0.034 eV, or 58% of the largest energy near the fault, so the reference is that uncertain.", "r2SCAN": 0.004, "HSE06": -0.006, "PBEsol": -0.01}, {"member": "Mg on a site of In, at a charge of −1", "r2SCAN": 0.0, "HSE06": -0.003, "PBEsol": -0.002}, {"member": "Al on a site of In, neutral", "r2SCAN": 0.014, "HSE06": 0.012, "PBEsol": 0.01}, {"member": "Si on a site of In, at a charge of +1", "note": "The two farthest sites differ by 0.013 eV, or 43% of the largest energy near the fault, so the reference is that uncertain.", "r2SCAN": 0.01, "HSE06": 0.01, "PBEsol": 0.005}, {"member": "Ca on a site of In, at a charge of −1", "r2SCAN": -0.087, "HSE06": -0.08, "PBEsol": -0.088}, {"member": "Sc on a site of In, neutral", "r2SCAN": -0.07, "HSE06": -0.062, "PBEsol": -0.08}, {"member": "Ti on a site of In, at a charge of +1", "r2SCAN": -0.078, "HSE06": -0.068, "PBEsol": -0.095}, {"member": "Zn on a site of In, at a charge of −1", "r2SCAN": 0.04, "HSE06": 0.031, "PBEsol": 0.04}, {"member": "Ga on a site of In, neutral", "r2SCAN": 0.022, "HSE06": 0.018, "PBEsol": 0.021}, {"member": "Ge on a site of In, at a charge of +1", "r2SCAN": 0.013, "HSE06": 0.011, "PBEsol": 0.011}, {"member": "As on a site of In, neutral", "note": "The two farthest sites differ by 0.060 eV, or 162% of the largest energy near the fault, so the reference is that uncertain.", "r2SCAN": -0.037, "HSE06": -0.029, "PBEsol": -0.04}, {"member": "Y on a site of In, neutral", "r2SCAN": -0.11, "HSE06": -0.099, "PBEsol": -0.118}, {"member": "Zr on a site of In, at a charge of +1", "r2SCAN": -0.113, "HSE06": -0.102, "PBEsol": -0.131}, {"member": "Cd on a site of In, at a charge of −1", "r2SCAN": 0.012, "HSE06": 0.007, "PBEsol": 0.016}, {"member": "Sn on a site of In, at a charge of +1", "r2SCAN": -0.003, "HSE06": -0.002, "PBEsol": -0.003}, {"member": "Sb on a site of In, neutral", "note": "The two farthest sites differ by 0.075 eV, or 110% of the largest energy near the fault, so the reference is that uncertain.", "r2SCAN": -0.068, "HSE06": -0.055, "PBEsol": -0.063}, {"member": "Tl on a site of In, neutral", "r2SCAN": 0.001, "HSE06": 0.0, "PBEsol": 0.004}], "agreement": {"margin": 0.01, "all methods": {"on_each_member's_sign": {"agree": 12, "disagree": 0, "too_close_to_tell": 7}, "on_each_pair's_order": {"agree": 135, "disagree": 0, "too_close_to_tell": 36}}, "HSE06 against r2SCAN": {"on_each_member's_sign": {"agree": 13, "disagree": 0, "too_close_to_tell": 6}, "on_each_pair's_order": {"agree": 140, "disagree": 0, "too_close_to_tell": 31}, "mean_difference": 0.00105, "mean_absolute_difference_as_percent_of_the_mean_size": 15.1, "mean_absolute_difference_in_changes_between_members_as_percent_of_their_mean_size": 14.3}, "PBEsol against r2SCAN": {"on_each_member's_sign": {"agree": 13, "disagree": 0, "too_close_to_tell": 6}, "on_each_pair's_order": {"agree": 139, "disagree": 0, "too_close_to_tell": 32}, "mean_difference": -0.00463, "mean_absolute_difference_as_percent_of_the_mean_size": 14.3, "mean_absolute_difference_in_changes_between_members_as_percent_of_their_mean_size": 12.6}}}, {"quantity": "the segregation energy on the next site, 3.3 Å from the fault's middle, in eV", "methods_and_checks": [{"for": ["Be on a site of In, at a charge of −1", "Mg on a site of In, at a charge of −1", "Ca on a site of In, at a charge of −1", "Zn on a site of In, at a charge of −1", "Cd on a site of In, at a charge of −1"], "about": "Each energy is against a site far from the fault, and is negative where the fault binds the guest. The fault is polar: in r²SCAN an electron's potential energy steps by +0.004 eV across it, as the height rises towards the cation face. So a negative guest lies 0.004 eV higher anywhere above the fault, until free carriers screen the step. Its energies are shifted to count from the crystal on the other side, with the repeated cell's own field taken out. Every method takes r²SCAN's step, so they agree more than they otherwise would. r²SCAN relaxed a member in VASP 6.6.1, with plane waves and PAW, and any other functional is a single point on that structure, scaled to its own volume but for HSE06, which had one k-point and adds r²SCAN's change from that to its mesh. No segregation energy has been checked against a measurement. Any checks and tests that are quoted were made in another program, our DFT code, on like cells. On 33 cases in semiconductors, the two programs' segregation energies differed on average by 0.005 eV (2%) in r²SCAN and 0.004 (2%) in HSE06, and at most by 0.04 of 1.5 eV."}, {"for": ["B on a site of In, neutral", "Al on a site of In, neutral", "Sc on a site of In, neutral", "Ga on a site of In, neutral", "As on a site of In, neutral", "Y on a site of In, neutral", "Sb on a site of In, neutral", "Tl on a site of In, neutral"], "about": "Each energy is against a site far from the fault, and is negative where the fault binds the guest. r²SCAN relaxed a member in VASP 6.6.1, with plane waves and PAW, and any other functional is a single point on that structure, scaled to its own volume but for HSE06, which had one k-point and adds r²SCAN's change from that to its mesh. No segregation energy has been checked against a measurement. Any checks and tests that are quoted were made in another program, our DFT code, on like cells. On 33 cases in semiconductors, the two programs' segregation energies differed on average by 0.005 eV (2%) in r²SCAN and 0.004 (2%) in HSE06, and at most by 0.04 of 1.5 eV."}, {"for": ["C on a site of In, at a charge of +1", "Si on a site of In, at a charge of +1", "Ti on a site of In, at a charge of +1", "Ge on a site of In, at a charge of +1", "Zr on a site of In, at a charge of +1", "Sn on a site of In, at a charge of +1"], "about": "Each energy is against a site far from the fault, and is negative where the fault binds the guest. The fault is polar: in r²SCAN an electron's potential energy steps by +0.004 eV across it, as the height rises towards the cation face. So a positive guest lies 0.004 eV higher anywhere below the fault, until free carriers screen the step. Its energies are shifted to count from the crystal on the other side, with the repeated cell's own field taken out. Every method takes r²SCAN's step, so they agree more than they otherwise would. r²SCAN relaxed a member in VASP 6.6.1, with plane waves and PAW, and any other functional is a single point on that structure, scaled to its own volume but for HSE06, which had one k-point and adds r²SCAN's change from that to its mesh. No segregation energy has been checked against a measurement. Any checks and tests that are quoted were made in another program, our DFT code, on like cells. On 33 cases in semiconductors, the two programs' segregation energies differed on average by 0.005 eV (2%) in r²SCAN and 0.004 (2%) in HSE06, and at most by 0.04 of 1.5 eV."}], "members": [{"member": "Be on a site of In, at a charge of −1", "r2SCAN": 0.045, "HSE06": 0.038, "PBEsol": 0.044}, {"member": "B on a site of In, neutral", "note": "The two farthest sites differ by 0.024 eV, or 38% of the largest energy near the fault, so the reference is that uncertain.", "r2SCAN": 0.064, "HSE06": 0.057, "PBEsol": 0.059}, {"member": "C on a site of In, at a charge of +1", "note": "The two farthest sites differ by 0.034 eV, or 58% of the largest energy near the fault, so the reference is that uncertain.", "r2SCAN": 0.059, "HSE06": 0.051, "PBEsol": 0.049}, {"member": "Mg on a site of In, at a charge of −1", "r2SCAN": -0.009, "HSE06": -0.012, "PBEsol": -0.011}, {"member": "Al on a site of In, neutral", "r2SCAN": 0.016, "HSE06": 0.014, "PBEsol": 0.014}, {"member": "Si on a site of In, at a charge of +1", "note": "The two farthest sites differ by 0.013 eV, or 43% of the largest energy near the fault, so the reference is that uncertain.", "r2SCAN": 0.03, "HSE06": 0.03, "PBEsol": 0.026}, {"member": "Ca on a site of In, at a charge of −1", "r2SCAN": -0.058, "HSE06": -0.056, "PBEsol": -0.063}, {"member": "Sc on a site of In, neutral", "r2SCAN": -0.05, "HSE06": -0.045, "PBEsol": -0.057}, {"member": "Ti on a site of In, at a charge of +1", "r2SCAN": -0.058, "HSE06": -0.053, "PBEsol": -0.07}, {"member": "Zn on a site of In, at a charge of −1", "r2SCAN": 0.022, "HSE06": 0.013, "PBEsol": 0.022}, {"member": "Ga on a site of In, neutral", "r2SCAN": 0.021, "HSE06": 0.017, "PBEsol": 0.019}, {"member": "Ge on a site of In, at a charge of +1", "r2SCAN": 0.024, "HSE06": 0.024, "PBEsol": 0.021}, {"member": "As on a site of In, neutral", "note": "The two farthest sites differ by 0.060 eV, or 162% of the largest energy near the fault, so the reference is that uncertain.", "r2SCAN": -0.004, "HSE06": -0.005, "PBEsol": -0.007}, {"member": "Y on a site of In, neutral", "r2SCAN": -0.067, "HSE06": -0.062, "PBEsol": -0.075}, {"member": "Zr on a site of In, at a charge of +1", "r2SCAN": -0.075, "HSE06": -0.07, "PBEsol": -0.086}, {"member": "Cd on a site of In, at a charge of −1", "r2SCAN": -0.001, "HSE06": -0.006, "PBEsol": 0.001}, {"member": "Sn on a site of In, at a charge of +1", "r2SCAN": 0.006, "HSE06": 0.009, "PBEsol": 0.006}, {"member": "Sb on a site of In, neutral", "note": "The two farthest sites differ by 0.075 eV, or 110% of the largest energy near the fault, so the reference is that uncertain.", "r2SCAN": -0.025, "HSE06": -0.024, "PBEsol": -0.026}, {"member": "Tl on a site of In, neutral", "r2SCAN": -0.004, "HSE06": -0.004, "PBEsol": -0.003}], "agreement": {"margin": 0.01, "all methods": {"on_each_member's_sign": {"agree": 14, "disagree": 0, "too_close_to_tell": 5}, "on_each_pair's_order": {"agree": 141, "disagree": 0, "too_close_to_tell": 30}}, "HSE06 against r2SCAN": {"on_each_member's_sign": {"agree": 14, "disagree": 0, "too_close_to_tell": 5}, "on_each_pair's_order": {"agree": 142, "disagree": 0, "too_close_to_tell": 29}, "mean_difference": -0.00105, "mean_absolute_difference_as_percent_of_the_mean_size": 11.3, "mean_absolute_difference_in_changes_between_members_as_percent_of_their_mean_size": 11.1}, "PBEsol against r2SCAN": {"on_each_member's_sign": {"agree": 14, "disagree": 0, "too_close_to_tell": 5}, "on_each_pair's_order": {"agree": 144, "disagree": 0, "too_close_to_tell": 27}, "mean_difference": -0.00384, "mean_absolute_difference_as_percent_of_the_mean_size": 12.4, "mean_absolute_difference_in_changes_between_members_as_percent_of_their_mean_size": 9.5}}}]}